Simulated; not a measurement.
{"formula": "Ba7Rh(BO3)6", "space_group": "R-3", "property": "Bader charges", "method": {"name": "r²SCAN, with Bader's analysis of the density", "program": "our DFT code", "known_error": "In our tests on over 100 crystals, our DFT code's and VASP's mean charges of an element differed by 0.01 e in the median, and by about 0.3 e at most, in perchlorates, where our DFT code's match a calculation with all the electrons."}, "notes": ["Sites are numbered by element in the order of the structure's list, and are given only where an element's atoms differ by 0.05 e or more.", "A Bader charge is not an oxidation state: in a salt it's usually smaller, and in an alloy it also counts how the atoms share the space.", "Our own script averages the atoms' charges, and gives any maximum of the density on a bond between two like atoms of a non-metal or metalloid to those atoms.", "The remaining notes are on the crystal's structure and ground state.", "r²SCAN can choose the wrong magnetic order, or give one to a crystal that really has none."], "caution": "The crystal's structure or ground state is in some doubt; see the notes after the results.", "structure": {"cell": {"a": 13.04, "c": 9.56}, "sites": [["Ba", "3a", 0, 0, 0], ["Ba", "18f", 0.0374, 0.4688, 0.2999], ["Rh", "3b", 0, 0, 0.5], ["B", "18f", 0.0575, 0.1885, 0.2538], ["O", "18f", 0.0086, 0.2535, 0.2058], ["O", "18f", 0.0313, 0.1474, 0.3937], ["O", "18f", 0.035, 0.8653, 0.1772]], "relaxed_in": "r²SCAN", "starting_structure": "a guess, made by putting other elements into another crystal's structure, and relaxing or resizing it with learned potentials"}, "values": {"mean_charges_e": {"Ba": 1.63, "Rh": 1.66, "B": 2.39, "O": -1.52}, "charges_of_unlike_sites_e": {"O1": -1.59, "O2": -1.38, "O3": -1.59}, "mean_basin_volumes_Å3": {"Ba": 24.0, "Rh": 11.5, "B": 1.7, "O": 15.5}}, "ground_state": {"method": "r²SCAN", "program": "our DFT code", "energy_above_hull_meV_per_atom": 0, "magnetic_order": "ferromagnetic", "kind_of_order_is_decided_in_this_method": false}, "notes_on_the_results": {"notes": ["The remaining notes are on the crystal's structure and ground state.", "The magnetic order is undecided, since the lowest states are too close to rank with confidence. The spins lie 8.1 Å or more apart and hardly couple, so they would be paramagnetic at all but the lowest temperatures.", "A distortion to a lower symmetry strains the crystal by up to 0.7% and shifts atoms by up to 0.05 Å, which is averaged out in the structure that is given.", "Without a U, the gap in r²SCAN of a compound with moments on an open d shell can be several times too narrow.", "The ground state leaves out spin–orbit coupling, which is strong on Rh, and can change or remove the moments, and with them the order and any gap."]}, "run_times": {"this_property": ["Our DFT code, r²SCAN single point with Bader charges (32 atoms, 96 k-points, spin-polarised): 79 s on 16 vCPUs (AMD EPYC)."]}}